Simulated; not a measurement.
{"formula": "Ca2Ir2Sn2B", "space_group": "C2/m", "property": "orbital make-up of the electronic states", "method": {"name": "r²SCAN, with Löwdin's projections of the states", "program": "our DFT code", "known_error": "In our tests on 61 crystals, our DFT code and VASP agreed within 0.05 eV on a centre and 1 point on a share nine times in ten, but another choice of orbitals often changes a share by 10 to 60% of itself, and typically moves a centre by 0.1 eV, or by 0.3 for an early metal's d and 0.7 for a metal's p."}, "notes": ["Our DFT code projects the states on free atoms' orbitals, made orthogonal by Löwdin's method, and our own script averages over energy, so counts and shares are approximate.", "A shell's centre is the mean energy of the middle 80% of its filled states, over all its element's atoms, and its marks are the means around their 10% and 90% points. Its count includes its share of the bonds, so a formally empty shell has one too.", "Energies are from the Fermi level, and states are counted down to −12 eV, or −17 for Sn 5s, Sn 5p and B 2p. A shell may have gaps between its marks, so its centre is a mean and needn't be a level. Weight in a distant band can pull a mark far out, and the centre too.", "Densities of states are of both spins, and are converged to about 5%, except beside narrow peaks and in dips. Those at the Fermi level are averaged over about 0.1 eV, so beside a steep edge they take in its tail.", "The rest of the states lies in shells that aren't named, such as most elements' outer s, or in no orbital, as between the atoms. Most metals' empty p shells aren't projected on, so their neighbours' counts and shares take in part of that weight.", "The empty d shell of Ca is projected on for the shares, and not for the counts.", "The d shell of Ca is wide enough to take in part of the neighbours' states, so its weight at the Fermi level can be too high.", "These states are calculated without spin–orbit coupling, which would split Ir 5d and Sn 5p."], "structure": {"cell": {"a": 11.658, "b": 4.448, "c": 7.443, "beta": 129.03}, "sites": [["Ca", "4i", 0.4472, 0, 0.7208], ["Ir", "4i", 0.1938, 0, 0.0884], ["Sn", "4i", 0.1621, 0, 0.7048], ["B", "2a", 0, 0, 0]], "relaxed_in": "r²SCAN", "starting_structure": "a guess, made by putting other elements into a known structure and scaling its cell"}, "values": {"filled_shells": {"Ir 5d": {"electrons_per_atom": 8.1, "centre_eV": -3.25, "lower_mark_eV": -5.3, "upper_mark_eV": -1.5}, "Sn 5s": {"electrons_per_atom": 1.5, "centre_eV": -7.9, "lower_mark_eV": -9.7, "upper_mark_eV": -2.7}, "Sn 5p": {"electrons_per_atom": 3.1, "centre_eV": -3.13, "lower_mark_eV": -5.8, "upper_mark_eV": -0.9}, "B 2p": {"electrons_per_atom": 2.5, "centre_eV": -3.69, "lower_mark_eV": -5.2, "upper_mark_eV": -1.2}}, "states_at_the_fermi_level_per_eV_per_atom": 0.31, "mean_states_per_eV_per_atom_in_ranges_from_the_fermi_level": {"−1.5 to 0 eV": 0.38, "−0.3 to 0 eV": 0.22, "0 to 0.3 eV": 0.39, "0 to 1.5 eV": 0.38}, "shares_at_the_fermi_level_percent": {"Ir 5d": 30, "Sn 5p": 25, "Ca 3d": 24, "B 2p": 6, "Sn 5s": 3, "the rest": 11}, "states_at_the_fermi_level_per_eV_per_atom_of_its_element": {"Ca 3d": 0.25, "Ir 5d": 0.33, "Sn 5s": 0.037, "Sn 5p": 0.27, "B 2p": 0.14}}, "ground_state": {"method": "r²SCAN", "program": "our DFT code", "energy_above_hull_meV_per_atom": 38, "magnetic_order": "none"}, "notes_on_the_results": {"notes": ["Within 1.5 eV of the Fermi level the density of states, per eV and atom and averaged over about 0.1 eV, is highest (0.64) at −1.20 eV. Within 1.5 eV of the Fermi level it is lowest (0.20) at −0.20 eV."]}, "run_times": {"this_property": ["Our DFT code, r²SCAN single point with density of states, 2 runs (7 atoms, 9×9×9 k-mesh, 17×17×17 k-mesh for the density of states): 56 to 65 s each on 16 vCPUs (AMD EPYC).", "Of these, the runs added for the analysis of the shells (methods run: r²SCAN) used 15 vCPU-minutes.", "Of these, the runs added for the analysis of the Fermi level (methods run: r²SCAN) used 17 vCPU-minutes.", "A calculation may also rest on runs that weren't added for it."]}}